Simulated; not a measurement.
{"series": "Thermal ALD from MoH2Cp2 and SiH4", "what_changes": "the film or its face", "about": "These values are gathered from the members' own records, and the series may have further members that aren't given here. A pair of members is compared in the methods that have both. The methods disagree on it if two put it in opposite orders, each by more than any stated margin, and it's otherwise too close to tell if one is within that margin. Signs are counted likewise. A percentage is null where the mean size is within the margin. Agreement between methods doesn't show that they're right.", "quantities": [{"quantity": "the lowest temperature at which the precursor by itself goes on depositing its metal, or a carbide, nitride, oxide or phosphide of it, in K", "methods_and_checks": ["Our own mean-field simulations of thermal ALD on one face of the film, every 25 °C from 50 to 650 °C, with rate constants from plane-wave DFT: rev-vdW-DF2's structures and vibrations, and each functional's single points. Doses are 10 Pa of the precursor for 2 s and 100 Pa of each co-reactant for 10 s. optB88-vdW is close kin to rev-vdW-DF2, and RPBE has no dispersion, which can give a molecule a false barrier to landing. The model has only the film's own surface and buries free carbon only where a quantity says so, so it can miss the decomposition that ends a real window. It assumes that by-products never return, so that an uphill cycle can run, that a dose of Si or B limits itself, and that just one layer of a compound film can react in a cycle, and mixes freely. It also assumes that H and a co-reactant's own species don't crowd the precursor's, though in DFT's layers they do. Many windows rest on that, so a note gives rev-vdW-DF2's value with shared crowding where it differs. Each cycle has its own list of steps, whose choice can change a carbon-bearing precursor's growth hundreds of times, and decide whether there is any. A full layer can jam, since a step's products need their whole size in it, which can give a false lack of growth. Growth can be very sensitive to those sizes: making one residue 7% smaller cut one cycle's a hundredfold, and giving fragments that differ only in H their own sizes, in place of one, moved some onsets by over 200 K, in several functionals alike. Growth counts as the film's where it's near its composition, the precursor doesn't go on depositing with its residues, and no one foreign solid stays favoured, with over one atom a nm² of its foreign elements on the face, through all the doses (in unlimited growth, the precursor's) of the last cycle, or of most of the last ones where they swing. One usually is after some dose, so a real film may be impure. Growth doesn't count as self-limited where a longer dose of the precursor, or of a co-reactant with Al or Zn, was found to raise the deposit steeply, to several layers. All four functionals put every checked deposition from a halide, a carbonyl or RuO4 too far uphill, by about half of its enthalpy's mean size, so a lack of growth, or etching, may be false even where they agree. This model missed our pass mark against published processes (70% of each outcome right, and temperatures within 50 K, better than guessing their median and 75% in order). So did an earlier version, whose cases guided its changes. It ran at its own doses, on flat faces, and is fitted to no case, but wasn't built blind to any. Growth counted, self-limited or not, at any temperature that the paper tried, unless one foreign solid stayed favoured. The figures are rev-vdW-DF2's. Its new cases are too few for a pass. Of 6 processes that grew the metal, it grew it in 3, but all of those are just old cases with one more dose. In 6 that grew an oxide or a nitride, it grew no metal, but nothing else either. For 7 precursors, its temperatures of decomposition were a mean 219 K from the published ones (42% of the absolute temperature; +162 K with its sign), or 120 K (23%; +40 K) if their carbon can become graphite, against 85 K for guessing their median. Many of the published ones are only upper bounds, and one is disputed. On the old cases, which are no test of the changes, it grew the metal in 19 of the 24 that did (RPBE in 4, and rev-vdW-DF2 in 2 if every adsorbate crowds every other), and wrongly in 3 of the 11 that didn't. It was off by 78 K (16%; +58 K) in 18 lowest reported temperatures of growth, against 47 K for guessing, and by 267 K (50%; +255 K) in 8 of decomposition, or 126 K (24%; +37 K) with graphite, against 86 K. Temperatures outside 50 to 650 °C count as those ends, and without graphite 9 of the 15 precursors didn't decompose below 650 °C. Most of the processes that grew the metal burn the ligands of Ru, Rh or Ir, and none confirms the model's growth from a chloride, or of a silicide or an aluminide. The model also missed our pass mark on published processes for Co, Cu, Ni, Pt, W and four nitrides, with no silicide or aluminide among them. They were listed beforehand, but the model was then changed after runs on closely related cycles, and a few weren't calculated. In rev-vdW-DF2 it grew the metal in 13 of 15 that did (7 if every adsorbate crowds every other, and 4 in RPBE), though two of those were only a Cu precursor's own decomposition. The count stayed at 13 until more of nitrogen's steps were added, which made it 14, but that came after these results had been seen, so the gain is no test. It grew the metal in just 2 of 12 more that had been set aside as poorer tests. It grew a conducting nitride in 2 of 10 that did, and only from 450 °C. Of 28 that gave an oxide, another nitride or nothing, it wrongly grew the conductor in 11 (4 with that crowding), and nothing in 14. With O₂ or O₃ as the only co-reactant, all 12 processes of Co, Cu, Ni and W really gave oxides, but it gave the metal in 7. It was off by a mean 122 K (23% of the absolute temperature; +89 K with its sign) in 11 lowest reported temperatures of growth, most of all on the nitrides, against 79 K for guessing their median. In 11 temperatures of decomposition, many only bounds and none on Cu or Ni, it was off by 264 K (51%; +264 K), or 135 K (26%; +84 K) with graphite, against 66 K. Those figures count as 650 °C the 2 that didn't grow below that, and the 7 that didn't decompose (1 with graphite)."], "members": [{"member": "Mo₃Si(110)", "note": "No temperature can be given in rev-vdW-DF2, r²SCAN+rVV10 and RPBE. With shared crowding, 773 K. Any metal from the precursor by itself grows at this compound face's rates, though it would soon cover the face, so such growth may be false. The precursor's carbon has no sink in the model's main runs, so any that stays shuts the face, and limits the growth by assumption. A lack of deposition by the precursor alone, or a window's upper end, is therefore no sign that it's stable. In the other limit, if its carbon can also become graphite with no barrier, which may be too easy, the precursor alone first goes on depositing at 500 °C in rev-vdW-DF2. Only bare C atoms and chains become graphite, so any other fragments can jam the face, and delay that by over 100 K.", "optB88-vdW": 873.0}, {"member": "Mo₅Si₃(110)", "note": "No temperature can be given in rev-vdW-DF2, r²SCAN+rVV10, optB88-vdW and RPBE. The precursor's carbon has no sink in the model's main runs, so any that stays shuts the face, and limits the growth by assumption. A lack of deposition by the precursor alone, or a window's upper end, is therefore no sign that it's stable. In the other limit, if its carbon can also become graphite with no barrier, which may be too easy, the precursor alone first goes on depositing at 625 °C in rev-vdW-DF2. Only bare C atoms and chains become graphite, so any other fragments can jam the face, and delay that by over 100 K."}, {"member": "hexagonal MoSi₂(10-11)", "note": "No temperature can be given in r²SCAN+rVV10 and RPBE. With shared crowding, 748 K. Any metal from the precursor by itself grows at this compound face's rates, though it would soon cover the face, so such growth may be false. The precursor's carbon has no sink in the model's main runs, so any that stays shuts the face, and limits the growth by assumption. A lack of deposition by the precursor alone, or a window's upper end, is therefore no sign that it's stable. In the other limit, if its carbon can also become graphite with no barrier, which may be too easy, the precursor alone first goes on depositing at 450 °C in rev-vdW-DF2. Only bare C atoms and chains become graphite, so any other fragments can jam the face, and delay that by over 100 K. Near or below the simulated amounts of Mo(Cp)*, DFT's layers rebuild the face or react, so their saturation is unsure, and a real face may go on reacting."}, {"member": "tetragonal MoSi₂(110)", "note": "No temperature can be given in rev-vdW-DF2, r²SCAN+rVV10, optB88-vdW and RPBE. As the precursor lands, a ligand already lets go of much of its hold on the metal, so its binding includes that, and its first barriers aren't those of the whole molecule. Whether a search finds such a form is partly chance, and can make similar precursors' binding differ by over 2 eV. The precursor's carbon has no sink in the model's main runs, so any that stays shuts the face, and limits the growth by assumption. A lack of deposition by the precursor alone, or a window's upper end, is therefore no sign that it's stable. In the other limit, if its carbon can also become graphite with no barrier, which may be too easy, the precursor alone first goes on depositing at 575 °C in rev-vdW-DF2. Only bare C atoms and chains become graphite, so any other fragments can jam the face, and delay that by over 100 K."}, {"member": "tetragonal MoSi₂(112)", "note": "No temperature can be given in rev-vdW-DF2, r²SCAN+rVV10 and RPBE. Any metal from the precursor by itself grows at this compound face's rates, though it would soon cover the face, so such growth may be false. The precursor's carbon has no sink in the model's main runs, so any that stays shuts the face, and limits the growth by assumption. A lack of deposition by the precursor alone, or a window's upper end, is therefore no sign that it's stable. In the other limit, if its carbon can also become graphite with no barrier, which may be too easy, the precursor alone still stops up to 650 °C in rev-vdW-DF2. Other residues, or fragments that don't reach bare C, can still shut the face, so that is no sign of stability either.", "optB88-vdW": 898.0}]}, {"quantity": "the lowest temperature at which one dose of the precursor by itself leaves a C atom a nm² in broken ligands, in K", "methods_and_checks": ["Our own mean-field simulations of thermal ALD on one face of the film, every 25 °C from 50 to 650 °C, with rate constants from plane-wave DFT: rev-vdW-DF2's structures and vibrations, and each functional's single points. Doses are 10 Pa of the precursor for 2 s and 100 Pa of each co-reactant for 10 s. optB88-vdW is close kin to rev-vdW-DF2, and RPBE has no dispersion, which can give a molecule a false barrier to landing. The model has only the film's own surface and buries free carbon only where a quantity says so, so it can miss the decomposition that ends a real window. It assumes that by-products never return, so that an uphill cycle can run, that a dose of Si or B limits itself, and that just one layer of a compound film can react in a cycle, and mixes freely. It also assumes that H and a co-reactant's own species don't crowd the precursor's, though in DFT's layers they do. Many windows rest on that, so a note gives rev-vdW-DF2's value with shared crowding where it differs. Each cycle has its own list of steps, whose choice can change a carbon-bearing precursor's growth hundreds of times, and decide whether there is any. A full layer can jam, since a step's products need their whole size in it, which can give a false lack of growth. Growth can be very sensitive to those sizes: making one residue 7% smaller cut one cycle's a hundredfold, and giving fragments that differ only in H their own sizes, in place of one, moved some onsets by over 200 K, in several functionals alike. Growth counts as the film's where it's near its composition, the precursor doesn't go on depositing with its residues, and no one foreign solid stays favoured, with over one atom a nm² of its foreign elements on the face, through all the doses (in unlimited growth, the precursor's) of the last cycle, or of most of the last ones where they swing. One usually is after some dose, so a real film may be impure. Growth doesn't count as self-limited where a longer dose of the precursor, or of a co-reactant with Al or Zn, was found to raise the deposit steeply, to several layers. All four functionals put every checked deposition from a halide, a carbonyl or RuO4 too far uphill, by about half of its enthalpy's mean size, so a lack of growth, or etching, may be false even where they agree. This model missed our pass mark against published processes (70% of each outcome right, and temperatures within 50 K, better than guessing their median and 75% in order). So did an earlier version, whose cases guided its changes. It ran at its own doses, on flat faces, and is fitted to no case, but wasn't built blind to any. Growth counted, self-limited or not, at any temperature that the paper tried, unless one foreign solid stayed favoured. The figures are rev-vdW-DF2's. Its new cases are too few for a pass. Of 6 processes that grew the metal, it grew it in 3, but all of those are just old cases with one more dose. In 6 that grew an oxide or a nitride, it grew no metal, but nothing else either. For 7 precursors, its temperatures of decomposition were a mean 219 K from the published ones (42% of the absolute temperature; +162 K with its sign), or 120 K (23%; +40 K) if their carbon can become graphite, against 85 K for guessing their median. Many of the published ones are only upper bounds, and one is disputed. On the old cases, which are no test of the changes, it grew the metal in 19 of the 24 that did (RPBE in 4, and rev-vdW-DF2 in 2 if every adsorbate crowds every other), and wrongly in 3 of the 11 that didn't. It was off by 78 K (16%; +58 K) in 18 lowest reported temperatures of growth, against 47 K for guessing, and by 267 K (50%; +255 K) in 8 of decomposition, or 126 K (24%; +37 K) with graphite, against 86 K. Temperatures outside 50 to 650 °C count as those ends, and without graphite 9 of the 15 precursors didn't decompose below 650 °C. Most of the processes that grew the metal burn the ligands of Ru, Rh or Ir, and none confirms the model's growth from a chloride, or of a silicide or an aluminide. The model also missed our pass mark on published processes for Co, Cu, Ni, Pt, W and four nitrides, with no silicide or aluminide among them. They were listed beforehand, but the model was then changed after runs on closely related cycles, and a few weren't calculated. In rev-vdW-DF2 it grew the metal in 13 of 15 that did (7 if every adsorbate crowds every other, and 4 in RPBE), though two of those were only a Cu precursor's own decomposition. The count stayed at 13 until more of nitrogen's steps were added, which made it 14, but that came after these results had been seen, so the gain is no test. It grew the metal in just 2 of 12 more that had been set aside as poorer tests. It grew a conducting nitride in 2 of 10 that did, and only from 450 °C. Of 28 that gave an oxide, another nitride or nothing, it wrongly grew the conductor in 11 (4 with that crowding), and nothing in 14. With O₂ or O₃ as the only co-reactant, all 12 processes of Co, Cu, Ni and W really gave oxides, but it gave the metal in 7. It was off by a mean 122 K (23% of the absolute temperature; +89 K with its sign) in 11 lowest reported temperatures of growth, most of all on the nitrides, against 79 K for guessing their median. In 11 temperatures of decomposition, many only bounds and none on Cu or Ni, it was off by 264 K (51%; +264 K), or 135 K (26%; +84 K) with graphite, against 66 K. Those figures count as 650 °C the 2 that didn't grow below that, and the 7 that didn't decompose (1 with graphite)."], "members": [{"member": "Mo₃Si(110)", "note": "Perhaps lower in rev-vdW-DF2, r²SCAN+rVV10 and optB88-vdW. Any metal from the precursor by itself grows at this compound face's rates, though it would soon cover the face, so such growth may be false. The precursor's carbon has no sink in the model's main runs, so any that stays shuts the face, and limits the growth by assumption. A lack of deposition by the precursor alone, or a window's upper end, is therefore no sign that it's stable. In the other limit, if its carbon can also become graphite with no barrier, which may be too easy, the precursor alone first goes on depositing at 500 °C in rev-vdW-DF2. Only bare C atoms and chains become graphite, so any other fragments can jam the face, and delay that by over 100 K.", "rev-vdW-DF2": 323.0, "r²SCAN+rVV10": 323.0, "optB88-vdW": 323.0, "RPBE": 923.0}, {"member": "Mo₅Si₃(110)", "note": "Perhaps lower in rev-vdW-DF2, r²SCAN+rVV10 and optB88-vdW. The precursor's carbon has no sink in the model's main runs, so any that stays shuts the face, and limits the growth by assumption. A lack of deposition by the precursor alone, or a window's upper end, is therefore no sign that it's stable. In the other limit, if its carbon can also become graphite with no barrier, which may be too easy, the precursor alone first goes on depositing at 625 °C in rev-vdW-DF2. Only bare C atoms and chains become graphite, so any other fragments can jam the face, and delay that by over 100 K.", "rev-vdW-DF2": 323.0, "r²SCAN+rVV10": 323.0, "optB88-vdW": 323.0, "RPBE": 773.0}, {"member": "hexagonal MoSi₂(10-11)", "note": "None up to 923 K in RPBE. Perhaps lower in rev-vdW-DF2, r²SCAN+rVV10 and optB88-vdW. With shared crowding, 448 K. Any metal from the precursor by itself grows at this compound face's rates, though it would soon cover the face, so such growth may be false. The precursor's carbon has no sink in the model's main runs, so any that stays shuts the face, and limits the growth by assumption. A lack of deposition by the precursor alone, or a window's upper end, is therefore no sign that it's stable. In the other limit, if its carbon can also become graphite with no barrier, which may be too easy, the precursor alone first goes on depositing at 450 °C in rev-vdW-DF2. Only bare C atoms and chains become graphite, so any other fragments can jam the face, and delay that by over 100 K. Near or below the simulated amounts of Mo(Cp)*, DFT's layers rebuild the face or react, so their saturation is unsure, and a real face may go on reacting.", "rev-vdW-DF2": 323.0, "r²SCAN+rVV10": 323.0, "optB88-vdW": 323.0}, {"member": "tetragonal MoSi₂(110)", "note": "Perhaps lower in rev-vdW-DF2, r²SCAN+rVV10, optB88-vdW and RPBE. As the precursor lands, a ligand already lets go of much of its hold on the metal, so its binding includes that, and its first barriers aren't those of the whole molecule. Whether a search finds such a form is partly chance, and can make similar precursors' binding differ by over 2 eV. The precursor's carbon has no sink in the model's main runs, so any that stays shuts the face, and limits the growth by assumption. A lack of deposition by the precursor alone, or a window's upper end, is therefore no sign that it's stable. In the other limit, if its carbon can also become graphite with no barrier, which may be too easy, the precursor alone first goes on depositing at 575 °C in rev-vdW-DF2. Only bare C atoms and chains become graphite, so any other fragments can jam the face, and delay that by over 100 K.", "rev-vdW-DF2": 323.0, "r²SCAN+rVV10": 323.0, "optB88-vdW": 323.0, "RPBE": 323.0}, {"member": "tetragonal MoSi₂(112)", "note": "None up to 923 K in RPBE. Perhaps lower in rev-vdW-DF2, r²SCAN+rVV10 and optB88-vdW. With shared crowding, 673 K. Any metal from the precursor by itself grows at this compound face's rates, though it would soon cover the face, so such growth may be false. The precursor's carbon has no sink in the model's main runs, so any that stays shuts the face, and limits the growth by assumption. A lack of deposition by the precursor alone, or a window's upper end, is therefore no sign that it's stable. In the other limit, if its carbon can also become graphite with no barrier, which may be too easy, the precursor alone still stops up to 650 °C in rev-vdW-DF2. Other residues, or fragments that don't reach bare C, can still shut the face, so that is no sign of stability either.", "rev-vdW-DF2": 323.0, "r²SCAN+rVV10": 323.0, "optB88-vdW": 323.0}], "agreement": {"margin": 25.0, "all methods but RPBE": {"on_each_member's_sign": {"agree": 5, "disagree": 0}, "on_each_pair's_order": {"agree": 0, "disagree": 0, "too_close_to_tell": 10}}, "all methods": {"on_each_member's_sign": {"agree": 5, "disagree": 0}, "on_each_pair's_order": {"agree": 0, "disagree": 0, "too_close_to_tell": 10}}, "r²SCAN+rVV10 against rev-vdW-DF2": {"on_each_member's_sign": {"agree": 5, "disagree": 0}, "on_each_pair's_order": {"agree": 0, "disagree": 0, "too_close_to_tell": 10}, "mean_difference": 0.0, "mean_absolute_difference_as_percent_of_the_mean_size": 0.0, "mean_absolute_difference_in_changes_between_members_as_percent_of_their_mean_size": null}, "optB88-vdW against rev-vdW-DF2": {"on_each_member's_sign": {"agree": 5, "disagree": 0}, "on_each_pair's_order": {"agree": 0, "disagree": 0, "too_close_to_tell": 10}, "mean_difference": 0.0, "mean_absolute_difference_as_percent_of_the_mean_size": 0.0, "mean_absolute_difference_in_changes_between_members_as_percent_of_their_mean_size": null}, "RPBE against rev-vdW-DF2": {"on_each_member's_sign": {"agree": 3, "disagree": 0}, "on_each_pair's_order": {"agree": 0, "disagree": 0, "too_close_to_tell": 3}, "mean_difference": 350.0, "mean_absolute_difference_as_percent_of_the_mean_size": 108.4, "mean_absolute_difference_in_changes_between_members_as_percent_of_their_mean_size": null}}}, {"quantity": "the lowest temperature at which the precursor by itself goes on depositing if its carbon can also become graphite with no barrier, in K", "methods_and_checks": ["Our own mean-field simulations of thermal ALD on one face of the film, every 25 °C from 50 to 650 °C, with rate constants from plane-wave DFT: rev-vdW-DF2's structures and vibrations, and each functional's single points. Doses are 10 Pa of the precursor for 2 s and 100 Pa of each co-reactant for 10 s. optB88-vdW is close kin to rev-vdW-DF2, and RPBE has no dispersion, which can give a molecule a false barrier to landing. The model has only the film's own surface and buries free carbon only where a quantity says so, so it can miss the decomposition that ends a real window. It assumes that by-products never return, so that an uphill cycle can run, that a dose of Si or B limits itself, and that just one layer of a compound film can react in a cycle, and mixes freely. It also assumes that H and a co-reactant's own species don't crowd the precursor's, though in DFT's layers they do. Many windows rest on that, so a note gives rev-vdW-DF2's value with shared crowding where it differs. Each cycle has its own list of steps, whose choice can change a carbon-bearing precursor's growth hundreds of times, and decide whether there is any. A full layer can jam, since a step's products need their whole size in it, which can give a false lack of growth. Growth can be very sensitive to those sizes: making one residue 7% smaller cut one cycle's a hundredfold, and giving fragments that differ only in H their own sizes, in place of one, moved some onsets by over 200 K, in several functionals alike. Growth counts as the film's where it's near its composition, the precursor doesn't go on depositing with its residues, and no one foreign solid stays favoured, with over one atom a nm² of its foreign elements on the face, through all the doses (in unlimited growth, the precursor's) of the last cycle, or of most of the last ones where they swing. One usually is after some dose, so a real film may be impure. Growth doesn't count as self-limited where a longer dose of the precursor, or of a co-reactant with Al or Zn, was found to raise the deposit steeply, to several layers. All four functionals put every checked deposition from a halide, a carbonyl or RuO4 too far uphill, by about half of its enthalpy's mean size, so a lack of growth, or etching, may be false even where they agree. This model missed our pass mark against published processes (70% of each outcome right, and temperatures within 50 K, better than guessing their median and 75% in order). So did an earlier version, whose cases guided its changes. It ran at its own doses, on flat faces, and is fitted to no case, but wasn't built blind to any. Growth counted, self-limited or not, at any temperature that the paper tried, unless one foreign solid stayed favoured. The figures are rev-vdW-DF2's. Its new cases are too few for a pass. Of 6 processes that grew the metal, it grew it in 3, but all of those are just old cases with one more dose. In 6 that grew an oxide or a nitride, it grew no metal, but nothing else either. For 7 precursors, its temperatures of decomposition were a mean 219 K from the published ones (42% of the absolute temperature; +162 K with its sign), or 120 K (23%; +40 K) if their carbon can become graphite, against 85 K for guessing their median. Many of the published ones are only upper bounds, and one is disputed. On the old cases, which are no test of the changes, it grew the metal in 19 of the 24 that did (RPBE in 4, and rev-vdW-DF2 in 2 if every adsorbate crowds every other), and wrongly in 3 of the 11 that didn't. It was off by 78 K (16%; +58 K) in 18 lowest reported temperatures of growth, against 47 K for guessing, and by 267 K (50%; +255 K) in 8 of decomposition, or 126 K (24%; +37 K) with graphite, against 86 K. Temperatures outside 50 to 650 °C count as those ends, and without graphite 9 of the 15 precursors didn't decompose below 650 °C. Most of the processes that grew the metal burn the ligands of Ru, Rh or Ir, and none confirms the model's growth from a chloride, or of a silicide or an aluminide. The model also missed our pass mark on published processes for Co, Cu, Ni, Pt, W and four nitrides, with no silicide or aluminide among them. They were listed beforehand, but the model was then changed after runs on closely related cycles, and a few weren't calculated. In rev-vdW-DF2 it grew the metal in 13 of 15 that did (7 if every adsorbate crowds every other, and 4 in RPBE), though two of those were only a Cu precursor's own decomposition. The count stayed at 13 until more of nitrogen's steps were added, which made it 14, but that came after these results had been seen, so the gain is no test. It grew the metal in just 2 of 12 more that had been set aside as poorer tests. It grew a conducting nitride in 2 of 10 that did, and only from 450 °C. Of 28 that gave an oxide, another nitride or nothing, it wrongly grew the conductor in 11 (4 with that crowding), and nothing in 14. With O₂ or O₃ as the only co-reactant, all 12 processes of Co, Cu, Ni and W really gave oxides, but it gave the metal in 7. It was off by a mean 122 K (23% of the absolute temperature; +89 K with its sign) in 11 lowest reported temperatures of growth, most of all on the nitrides, against 79 K for guessing their median. In 11 temperatures of decomposition, many only bounds and none on Cu or Ni, it was off by 264 K (51%; +264 K), or 135 K (26%; +84 K) with graphite, against 66 K. Those figures count as 650 °C the 2 that didn't grow below that, and the 7 that didn't decompose (1 with graphite)."], "members": [{"member": "Mo₃Si(110)", "note": "Any metal from the precursor by itself grows at this compound face's rates, though it would soon cover the face, so such growth may be false. The precursor's carbon has no sink in the model's main runs, so any that stays shuts the face, and limits the growth by assumption. A lack of deposition by the precursor alone, or a window's upper end, is therefore no sign that it's stable. In the other limit, if its carbon can also become graphite with no barrier, which may be too easy, the precursor alone first goes on depositing at 500 °C in rev-vdW-DF2. Only bare C atoms and chains become graphite, so any other fragments can jam the face, and delay that by over 100 K.", "rev-vdW-DF2": 773.0, "r²SCAN+rVV10": 848.0, "optB88-vdW": 748.0, "RPBE": 923.0}, {"member": "Mo₅Si₃(110)", "note": "No temperature can be given in r²SCAN+rVV10 and RPBE. The precursor's carbon has no sink in the model's main runs, so any that stays shuts the face, and limits the growth by assumption. A lack of deposition by the precursor alone, or a window's upper end, is therefore no sign that it's stable. In the other limit, if its carbon can also become graphite with no barrier, which may be too easy, the precursor alone first goes on depositing at 625 °C in rev-vdW-DF2. Only bare C atoms and chains become graphite, so any other fragments can jam the face, and delay that by over 100 K.", "rev-vdW-DF2": 898.0, "optB88-vdW": 848.0}, {"member": "hexagonal MoSi₂(10-11)", "note": "No temperature can be given in RPBE. Any metal from the precursor by itself grows at this compound face's rates, though it would soon cover the face, so such growth may be false. The precursor's carbon has no sink in the model's main runs, so any that stays shuts the face, and limits the growth by assumption. A lack of deposition by the precursor alone, or a window's upper end, is therefore no sign that it's stable. In the other limit, if its carbon can also become graphite with no barrier, which may be too easy, the precursor alone first goes on depositing at 450 °C in rev-vdW-DF2. Only bare C atoms and chains become graphite, so any other fragments can jam the face, and delay that by over 100 K. Near or below the simulated amounts of Mo(Cp)*, DFT's layers rebuild the face or react, so their saturation is unsure, and a real face may go on reacting.", "rev-vdW-DF2": 723.0, "optB88-vdW": 698.0}, {"member": "tetragonal MoSi₂(110)", "note": "No temperature can be given in r²SCAN+rVV10. As the precursor lands, a ligand already lets go of much of its hold on the metal, so its binding includes that, and its first barriers aren't those of the whole molecule. Whether a search finds such a form is partly chance, and can make similar precursors' binding differ by over 2 eV. The precursor's carbon has no sink in the model's main runs, so any that stays shuts the face, and limits the growth by assumption. A lack of deposition by the precursor alone, or a window's upper end, is therefore no sign that it's stable. In the other limit, if its carbon can also become graphite with no barrier, which may be too easy, the precursor alone first goes on depositing at 575 °C in rev-vdW-DF2. Only bare C atoms and chains become graphite, so any other fragments can jam the face, and delay that by over 100 K.", "rev-vdW-DF2": 848.0, "optB88-vdW": 873.0}, {"member": "tetragonal MoSi₂(112)", "note": "No temperature can be given in rev-vdW-DF2, r²SCAN+rVV10, optB88-vdW and RPBE. Any metal from the precursor by itself grows at this compound face's rates, though it would soon cover the face, so such growth may be false. The precursor's carbon has no sink in the model's main runs, so any that stays shuts the face, and limits the growth by assumption. A lack of deposition by the precursor alone, or a window's upper end, is therefore no sign that it's stable. In the other limit, if its carbon can also become graphite with no barrier, which may be too easy, the precursor alone still stops up to 650 °C in rev-vdW-DF2. Other residues, or fragments that don't reach bare C, can still shut the face, so that is no sign of stability either."}]}, {"quantity": "the width of the film's window of self-limited growth up to 400 °C, in K (25 for each temperature in it)", "methods_and_checks": ["Our own mean-field simulations of thermal ALD on one face of the film, every 25 °C from 50 to 650 °C, with rate constants from plane-wave DFT: rev-vdW-DF2's structures and vibrations, and each functional's single points. Doses are 10 Pa of the precursor for 2 s and 100 Pa of each co-reactant for 10 s. optB88-vdW is close kin to rev-vdW-DF2, and RPBE has no dispersion, which can give a molecule a false barrier to landing. The model has only the film's own surface and buries free carbon only where a quantity says so, so it can miss the decomposition that ends a real window. It assumes that by-products never return, so that an uphill cycle can run, that a dose of Si or B limits itself, and that just one layer of a compound film can react in a cycle, and mixes freely. It also assumes that H and a co-reactant's own species don't crowd the precursor's, though in DFT's layers they do. Many windows rest on that, so a note gives rev-vdW-DF2's value with shared crowding where it differs. Each cycle has its own list of steps, whose choice can change a carbon-bearing precursor's growth hundreds of times, and decide whether there is any. A full layer can jam, since a step's products need their whole size in it, which can give a false lack of growth. Growth can be very sensitive to those sizes: making one residue 7% smaller cut one cycle's a hundredfold, and giving fragments that differ only in H their own sizes, in place of one, moved some onsets by over 200 K, in several functionals alike. Growth counts as the film's where it's near its composition, the precursor doesn't go on depositing with its residues, and no one foreign solid stays favoured, with over one atom a nm² of its foreign elements on the face, through all the doses (in unlimited growth, the precursor's) of the last cycle, or of most of the last ones where they swing. One usually is after some dose, so a real film may be impure. Growth doesn't count as self-limited where a longer dose of the precursor, or of a co-reactant with Al or Zn, was found to raise the deposit steeply, to several layers. All four functionals put every checked deposition from a halide, a carbonyl or RuO4 too far uphill, by about half of its enthalpy's mean size, so a lack of growth, or etching, may be false even where they agree. This model missed our pass mark against published processes (70% of each outcome right, and temperatures within 50 K, better than guessing their median and 75% in order). So did an earlier version, whose cases guided its changes. It ran at its own doses, on flat faces, and is fitted to no case, but wasn't built blind to any. Growth counted, self-limited or not, at any temperature that the paper tried, unless one foreign solid stayed favoured. The figures are rev-vdW-DF2's. Its new cases are too few for a pass. Of 6 processes that grew the metal, it grew it in 3, but all of those are just old cases with one more dose. In 6 that grew an oxide or a nitride, it grew no metal, but nothing else either. For 7 precursors, its temperatures of decomposition were a mean 219 K from the published ones (42% of the absolute temperature; +162 K with its sign), or 120 K (23%; +40 K) if their carbon can become graphite, against 85 K for guessing their median. Many of the published ones are only upper bounds, and one is disputed. On the old cases, which are no test of the changes, it grew the metal in 19 of the 24 that did (RPBE in 4, and rev-vdW-DF2 in 2 if every adsorbate crowds every other), and wrongly in 3 of the 11 that didn't. It was off by 78 K (16%; +58 K) in 18 lowest reported temperatures of growth, against 47 K for guessing, and by 267 K (50%; +255 K) in 8 of decomposition, or 126 K (24%; +37 K) with graphite, against 86 K. Temperatures outside 50 to 650 °C count as those ends, and without graphite 9 of the 15 precursors didn't decompose below 650 °C. Most of the processes that grew the metal burn the ligands of Ru, Rh or Ir, and none confirms the model's growth from a chloride, or of a silicide or an aluminide. The model also missed our pass mark on published processes for Co, Cu, Ni, Pt, W and four nitrides, with no silicide or aluminide among them. They were listed beforehand, but the model was then changed after runs on closely related cycles, and a few weren't calculated. In rev-vdW-DF2 it grew the metal in 13 of 15 that did (7 if every adsorbate crowds every other, and 4 in RPBE), though two of those were only a Cu precursor's own decomposition. The count stayed at 13 until more of nitrogen's steps were added, which made it 14, but that came after these results had been seen, so the gain is no test. It grew the metal in just 2 of 12 more that had been set aside as poorer tests. It grew a conducting nitride in 2 of 10 that did, and only from 450 °C. Of 28 that gave an oxide, another nitride or nothing, it wrongly grew the conductor in 11 (4 with that crowding), and nothing in 14. With O₂ or O₃ as the only co-reactant, all 12 processes of Co, Cu, Ni and W really gave oxides, but it gave the metal in 7. It was off by a mean 122 K (23% of the absolute temperature; +89 K with its sign) in 11 lowest reported temperatures of growth, most of all on the nitrides, against 79 K for guessing their median. In 11 temperatures of decomposition, many only bounds and none on Cu or Ni, it was off by 264 K (51%; +264 K), or 135 K (26%; +84 K) with graphite, against 66 K. Those figures count as 650 °C the 2 that didn't grow below that, and the 7 that didn't decompose (1 with graphite)."], "members": [{"member": "Mo₃Si(110)", "note": "Any metal from the precursor by itself grows at this compound face's rates, though it would soon cover the face, so such growth may be false. The precursor's carbon has no sink in the model's main runs, so any that stays shuts the face, and limits the growth by assumption. A lack of deposition by the precursor alone, or a window's upper end, is therefore no sign that it's stable. In the other limit, if its carbon can also become graphite with no barrier, which may be too easy, the precursor alone first goes on depositing at 500 °C in rev-vdW-DF2. Only bare C atoms and chains become graphite, so any other fragments can jam the face, and delay that by over 100 K.", "rev-vdW-DF2": 0.0, "r²SCAN+rVV10": 0.0, "optB88-vdW": 0.0, "RPBE": 0.0}, {"member": "Mo₅Si₃(110)", "note": "The precursor's carbon has no sink in the model's main runs, so any that stays shuts the face, and limits the growth by assumption. A lack of deposition by the precursor alone, or a window's upper end, is therefore no sign that it's stable. In the other limit, if its carbon can also become graphite with no barrier, which may be too easy, the precursor alone first goes on depositing at 625 °C in rev-vdW-DF2. Only bare C atoms and chains become graphite, so any other fragments can jam the face, and delay that by over 100 K.", "rev-vdW-DF2": 0.0, "r²SCAN+rVV10": 0.0, "optB88-vdW": 0.0, "RPBE": 0.0}, {"member": "hexagonal MoSi₂(10-11)", "note": "Any metal from the precursor by itself grows at this compound face's rates, though it would soon cover the face, so such growth may be false. The precursor's carbon has no sink in the model's main runs, so any that stays shuts the face, and limits the growth by assumption. A lack of deposition by the precursor alone, or a window's upper end, is therefore no sign that it's stable. In the other limit, if its carbon can also become graphite with no barrier, which may be too easy, the precursor alone first goes on depositing at 450 °C in rev-vdW-DF2. Only bare C atoms and chains become graphite, so any other fragments can jam the face, and delay that by over 100 K. Near or below the simulated amounts of Mo(Cp)*, DFT's layers rebuild the face or react, so their saturation is unsure, and a real face may go on reacting.", "rev-vdW-DF2": 0.0, "r²SCAN+rVV10": 0.0, "optB88-vdW": 0.0, "RPBE": 0.0}, {"member": "tetragonal MoSi₂(110)", "note": "As the precursor lands, a ligand already lets go of much of its hold on the metal, so its binding includes that, and its first barriers aren't those of the whole molecule. Whether a search finds such a form is partly chance, and can make similar precursors' binding differ by over 2 eV. The precursor's carbon has no sink in the model's main runs, so any that stays shuts the face, and limits the growth by assumption. A lack of deposition by the precursor alone, or a window's upper end, is therefore no sign that it's stable. In the other limit, if its carbon can also become graphite with no barrier, which may be too easy, the precursor alone first goes on depositing at 575 °C in rev-vdW-DF2. Only bare C atoms and chains become graphite, so any other fragments can jam the face, and delay that by over 100 K.", "rev-vdW-DF2": 0.0, "r²SCAN+rVV10": 0.0, "optB88-vdW": 0.0, "RPBE": 0.0}, {"member": "tetragonal MoSi₂(112)", "note": "Any metal from the precursor by itself grows at this compound face's rates, though it would soon cover the face, so such growth may be false. The precursor's carbon has no sink in the model's main runs, so any that stays shuts the face, and limits the growth by assumption. A lack of deposition by the precursor alone, or a window's upper end, is therefore no sign that it's stable. In the other limit, if its carbon can also become graphite with no barrier, which may be too easy, the precursor alone still stops up to 650 °C in rev-vdW-DF2. Other residues, or fragments that don't reach bare C, can still shut the face, so that is no sign of stability either. Near or below the simulated amounts of Si*, DFT's layers rebuild the face or react, so their saturation is unsure, and a real face may go on reacting.", "rev-vdW-DF2": 0.0, "r²SCAN+rVV10": 0.0, "optB88-vdW": 0.0, "RPBE": 0.0}], "agreement": {"margin": 25.0, "all methods but RPBE": {"on_each_member's_sign": {"agree": 0, "disagree": 0, "too_close_to_tell": 5}, "on_each_pair's_order": {"agree": 0, "disagree": 0, "too_close_to_tell": 10}}, "all methods": {"on_each_member's_sign": {"agree": 0, "disagree": 0, "too_close_to_tell": 5}, "on_each_pair's_order": {"agree": 0, "disagree": 0, "too_close_to_tell": 10}}, "r²SCAN+rVV10 against rev-vdW-DF2": {"on_each_member's_sign": {"agree": 0, "disagree": 0, "too_close_to_tell": 5}, "on_each_pair's_order": {"agree": 0, "disagree": 0, "too_close_to_tell": 10}, "mean_difference": 0.0, "mean_absolute_difference_as_percent_of_the_mean_size": null, "mean_absolute_difference_in_changes_between_members_as_percent_of_their_mean_size": null}, "optB88-vdW against rev-vdW-DF2": {"on_each_member's_sign": {"agree": 0, "disagree": 0, "too_close_to_tell": 5}, "on_each_pair's_order": {"agree": 0, "disagree": 0, "too_close_to_tell": 10}, "mean_difference": 0.0, "mean_absolute_difference_as_percent_of_the_mean_size": null, "mean_absolute_difference_in_changes_between_members_as_percent_of_their_mean_size": null}, "RPBE against rev-vdW-DF2": {"on_each_member's_sign": {"agree": 0, "disagree": 0, "too_close_to_tell": 5}, "on_each_pair's_order": {"agree": 0, "disagree": 0, "too_close_to_tell": 10}, "mean_difference": 0.0, "mean_absolute_difference_as_percent_of_the_mean_size": null, "mean_absolute_difference_in_changes_between_members_as_percent_of_their_mean_size": null}}}]}